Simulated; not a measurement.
{"formula": "Ba4CuIr2O9", "space_group": "P1", "property": "effective masses", "method": {"name": "r²SCAN without spin–orbit coupling or phonons, as the bare bands' conductivity masses, averaged over each edge's carriers at 300 K", "program": "The DFT code and BoltzTraP2 26.3.1"}, "notes": ["A carrier's mass is the harmonic mean over directions.", "The distance to the next band is the least at one k-point, among the states within 0.1 eV of the edge.", "Spin–orbit coupling on its heavy atoms can change the masses markedly.", "The moments are held in their order, which a real crystal may have lost at 300 K. Another order, even of nearly the same energy, can halve or double a heavy mass.", "Values are capped at 50 mₑ. A heavier mass is only rough, and the interpolation's noise can make it far too light.", "The remaining notes are on the crystal's structure and ground state.", "r²SCAN can choose the wrong magnetic order, or give one to a crystal that really has none."], "caution": "Some of these results are doubtful; see the notes after them.", "structure": {"cell": {"a": 8.131, "b": 10.198, "c": 10.225, "alpha": 60.29, "beta": 89.84, "gamma": 89.99}, "sites": [["Ba", "1a", 0, 0, 0], ["Ba", "1a", 0.0003, 0.6522, 0.6801], ["Ba", "1a", 0.2467, 0.2997, 0.0139], ["Ba", "1a", 0.2537, 0.008, 0.6594], ["Ba", "1a", 0.2529, 0.6567, 0.3658], ["Ba", "1a", 0.4946, 0.6799, 0.6831], ["Ba", "1a", 0.4992, 0.968, 0.0312], ["Ba", "1a", 0.5038, 0.3173, 0.3297], ["Ba", "1a", 0.7466, 0.6317, 0.3397], ["Ba", "1a", 0.7494, 0.3372, 1], ["Ba", "1a", 0.7492, 0.9937, 0.6968], ["Ba", "1a", 0.999, 0.3199, 0.3491], ["Cu", "1a", 0.2599, 0.6009, 0.0656], ["Cu", "1a", 0.5002, 0.3248, 0.7343], ["Cu", "1a", 0.7401, 0.9309, 0.4013], ["Ir", "1a", 0.086, 0.9921, 0.3377], ["Ir", "1a", 0.1537, 0.328, 0.6686], ["Ir", "1a", 0.3943, 0.9905, 0.3387], ["Ir", "1a", 0.6056, 0.6624, 0.0062], ["Ir", "1a", 0.8461, 0.3267, 0.6709], ["Ir", "1a", 0.9139, 0.666, 1.0022], ["O", "1a", 0.0013, 0.1704, 0.6681], ["O", "1a", 0.0398, 0.8321, 0.846], ["O", "1a", 0.0728, 0.6563, 0.1553], ["O", "1a", 0.0753, 0.5241, 0.9941], ["O", "1a", 0.2387, 0.8325, 0.5118], ["O", "1a", 0.242, 0.1555, 0.3292], ["O", "1a", 0.2406, 0.9781, 0.1844], ["O", "1a", 0.2839, 0.3316, 0.5045], ["O", "1a", 0.3133, 0.472, 0.6797], ["O", "1a", 0.3119, 0.1764, 0.819], ["O", "1a", 0.4463, 0.5153, 1.0009], ["O", "1a", 0.4488, 0.6459, 0.1664], ["O", "1a", 0.47, 0.8289, 0.8534], ["O", "1a", 0.5286, 0.1447, 0.1729], ["O", "1a", 0.5521, 0.8309, 0.3552], ["O", "1a", 0.5526, -0.0026, 0.4852], ["O", "1a", 0.6853, 0.4747, 0.6732], ["O", "1a", 0.6892, 0.1797, 0.828], ["O", "1a", 0.7154, 0.3179, 0.5135], ["O", "1a", 0.7579, 0.6719, 0.8401], ["O", "1a", 0.7589, 0.8175, 0.0185], ["O", "1a", 0.7608, 0.4912, 0.162], ["O", "1a", 0.9253, -0.0009, 0.4804], ["O", "1a", 0.9265, 0.838, 0.3489], ["O", "1a", 0.96, 0.1482, 0.1723], ["O", "1a", 0.9992, 0.3311, 0.8316], ["O", "1a", 0.9987, 0.4859, 0.5126]], "relaxed_in": "r²SCAN", "starting_structure": "a guess, made by putting other elements into another crystal's structure, and relaxing or resizing it with learned potentials"}, "values": {"electron_mass_mₑ": 3.2, "electron_masses_by_direction_mₑ": {"along a": 1.1, "at 13° from the normal to the ab plane": "over 50", "at 13° from b": "over 50"}, "electron_density_of_states_mass_mₑ": 7.9, "effective_density_of_conduction_states_at_300_K_per_cm3": 5.6e+20, "distance_to_the_next_conduction_band_of_its_spin_eV": 0.0, "hole_mass_mₑ": 12, "hole_masses_by_direction_mₑ": {"at 12° from [111]": 8.5, "at 26° from the normal to the bc plane": 13, "at 19° from [1−11]": 16}, "hole_density_of_states_mass_mₑ": 7.1, "effective_density_of_valence_states_at_300_K_per_cm3": 4.7e+20, "distance_to_the_next_valence_band_of_its_spin_eV": 0.0}, "ground_state": {"method": "r²SCAN", "program": "dft", "energy_above_hull_meV_per_atom": 0, "magnetic_order": "antiferromagnetic", "kind_of_order_is_decided_in_this_method": false}, "notes_on_the_results": {"notes": ["Electrons: 1.11 mₑ along a, 53 at 13° from the normal to the ab plane and 91 at 13° from b, with a harmonic mean of 3.22. Their density-of-states mass, with all bands and valleys, is 7.93 mₑ. At the edge's own wavevector, the next band of its spin lies 0.05 eV higher. Among the states within 0.1 eV of the edge, that vertical distance falls to zero.", "The gap of these bands, 0.43 eV, is well under HSE06's, 1.50, but HSE06 can overstate the gaps of such compounds, so either may be the nearer.", "The magnetic cell is twice as large as the crystal's primitive cell. That folds the bands, so the next band can be the same one, brought from another wavevector.", "The remaining notes are on the crystal's structure and ground state.", "The magnetic order is undecided, since the lowest states are too close to rank with confidence.", "The ground state's band edges weren't searched for again with spin–orbit coupling, so its gap with that may be too wide.", "Without a U, the gap in r²SCAN of a compound with moments on an open d shell can be several times too narrow."], "on_the_method": {"known_error": "We have no test on magnets or on bands as narrow as its electrons' and holes', whose masses depend strongly on the functional, and whose real carriers often hop as small polarons."}}, "run_times": {"this_property": ["r²SCAN single point with band energies, 13 runs (96 atoms, 32 k-points, spin-polarised): from 7.2 min (bands at 26 k-points) to 24 min (bands at 133 k-points) on 16 vCPUs (AMD EPYC), summing to 3.9 h.", "BoltzTraP2, band interpolation and Boltzmann transport (96 atoms, 52 bands, 633 irreducible k-points): 64 s on 4 vCPUs (AMD EPYC).", "Together these used 63 vCPU-hours."]}}